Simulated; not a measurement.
{"formula": "Ba3Bi(BO3)3", "space_group": "R-3", "property": "elastic stiffness", "method": {"name": "r²SCAN, from the stresses under strains of about 1% with the atoms relaxed, at 0 K", "program": "dft", "known_error": "In our tests of r²SCAN on semiconductors and insulators without moments, the bulk modulus was typically 6% from the measured one (167 crystals), and the shear modulus 4%, mostly too high (57)."}, "notes": ["The constants are the independent ones, in Voigt's notation, with x along a and y in the plane of a and b.", "The first three moduli are a polycrystal's, as Hill's means of Reuss's and Voigt's bounds, and they give the sound speeds and the Debye temperature. The hydrostatic bulk modulus is a single crystal's, in the limit of zero pressure. The minimum conductivity is Cahill's estimate of what vibrations alone would carry in the same solid fully disordered, at high temperature, and isn't the crystal's.", "An elastically stable crystal can still have unstable vibrations.", "The values leave out spin–orbit coupling.", "The remaining notes are on the crystal's structure and ground state.", "With spin–orbit coupling a gap in r²SCAN is usually too narrow, so it needn't be nearer the real one than the gap without."], "structure": {"cell": {"a": 12.983, "c": 9.657}, "sites": [["Ba", "18f", 0.0394, 0.4667, 0.3074], ["Bi", "3a", 0, 0, 0], ["Bi", "3b", 0, 0, 0.5], ["B", "18f", 0.0576, 0.1968, 0.2381], ["O", "18f", 0.0058, 0.2569, 0.1839], ["O", "18f", 0.0386, 0.879, 0.1554], ["O", "18f", 0.0535, 0.1775, 0.3804]], "relaxed_in": "r²SCAN", "starting_structure": "a guess, made by putting other elements into another crystal's structure, and relaxing or resizing it with learned potentials"}, "values": {"bulk_modulus_GPa": 74.7, "shear_modulus_GPa": 34.9, "young_modulus_GPa": 90.5, "poisson_ratio": 0.3, "elastically_stable": true, "elastic_constants_GPa": {"C11": 106, "C12": 45.5, "C13": 57.4, "C33": 153, "C44": 41.2, "C14": -3.8, "C15": 8.4}, "density_g_per_cm3": 5.64, "hydrostatic_bulk_modulus_GPa": 73.0, "bulk_modulus_bounds_GPa": [73.0, 76.3], "shear_modulus_bounds_GPa": [33.4, 36.3], "universal_anisotropy_index": 0.48, "bulk_over_shear_modulus": 2.14, "young_moduli_along_x_y_z_GPa": [74.7, 74.7, 110], "linear_compressibilities_along_x_y_z_per_TPa": [5.74, 5.74, 2.23], "longitudinal_sound_speed_km_per_s": 4.64, "transverse_sound_speed_km_per_s": 2.49, "mean_sound_speed_km_per_s": 2.78, "debye_temperature_K": 338, "minimum_lattice_thermal_conductivity_W_per_m_K": 0.89}, "ground_state": {"method": "r²SCAN", "program": "dft", "energy_above_hull_meV_per_atom": 0, "magnetic_order": "none"}, "notes_on_the_results": {"notes": ["The remaining notes are on the crystal's structure and ground state.", "Without spin–orbit coupling, a wide gap in r²SCAN of an oxide of Bi is typically within about 10% of the measured edge of absorption."]}, "run_times": {"this_property": ["r²SCAN relaxation in a fixed cell for the elastic constants, 5 runs (32 atoms, 54 k-points): from 9 s (3 steps) to 45 s (5 steps) on 16 vCPUs (AMD EPYC), summing to 2.7 min."]}}